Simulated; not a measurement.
{"formula": "Ti5Sn3B", "space_group": "P6_3/mcm", "property": "plasma frequency and Fermi velocity", "method": {"name": "r²SCAN", "program": "The DFT code and BoltzTraP2 26.3.1", "known_error": "In our tests on 28 metals, its plasma frequencies missed the measured ones by 13% in the median and were mostly too high, most of all in the magnets Fe and FeSn, at 1.7 and 2.6 times the measured."}, "notes": ["BoltzTraP2 interpolated the bands from 1008 irreducible k-points. The sums over the Fermi surface are at 300 K, without spin–orbit coupling. The plasma frequency is Drude's, unscreened. All electrons are taken to have one mean free path λ, which isn't calculated. Correlations that make electrons heavier are left out."], "structure": {"cell": {"a": 8.088, "c": 5.425}, "sites": [["Ti", "4d", "1/3", "2/3", 0], ["Ti", "6g", 0.2251, 0, 0.25], ["Sn", "6g", 0.6019, 0, 0.25], ["B", "2b", 0, 0, 0]], "relaxed_in": "r²SCAN", "starting_structure": "a guess, made by putting other elements into another crystal's structure, and relaxing or resizing it with learned potentials"}, "values": {"plasma_frequency_eV": 2.6, "rms_fermi_velocity_1e5_m_per_s": 2.46, "resistivity_times_mean_free_path_1e-16_ohm_m2": 19.5, "lowest_plasma_frequency_eV": 1.73, "highest_plasma_frequency_eV": 3.78, "resistivity_times_mean_free_path_along_best_axis_1e-16_ohm_m2": 9.6, "resistivity_times_mean_free_path_along_worst_axis_1e-16_ohm_m2": 39.9}, "ground_state": {"method": "r²SCAN", "program": "dft", "energy_above_hull_meV_per_atom": 0, "magnetic_order": "none"}, "notes_on_the_results": {"notes": ["The plasma frequency is 1.73 eV in the ab plane and 3.78 along c, with a root mean square of 2.60. On their own k-mesh, these sums have 0.73 states per eV and atom at the Fermi level.", "The resistivity times λ is 39.9 × 10⁻¹⁶ Ω m² in the ab plane and 9.60 along c, with a harmonic mean of 19.5."]}, "run_times": {"this_property": ["r²SCAN single point with band energies, 9 runs (18 atoms, 200 k-points): from 11 s (bands at 35 k-points) to 73 s (bands at 1,008 k-points) on 16 vCPUs, summing to 4.6 min.", "BoltzTraP2, band interpolation and Boltzmann transport, 5 runs (18 atoms, 8 bands): from 2 s (171 irreducible k-points) to 11 s (1,008 irreducible k-points) on 4 vCPUs (AMD EPYC), summing to 24 s.", "Together these used 75 vCPU-minutes."]}}